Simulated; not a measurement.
{"material": "P4/nmm BiOBr(001) on I-4 ZnIn₂Se₄(100)", "family": "junctions of semiconductors and insulators", "design": {"substrate": "ZnIn2Se4", "film": "BiOBr", "fit": 1}, "method": "One abrupt interface between two stoichiometric slabs in vacuum, at 0 K, with the film strained to the substrate. Indices are on the axes of each space group's standard setting. Each crystal was relaxed beforehand in r²SCAN+rVV10 in VASP. The learned potential PET-MAD ranked its faces and endings, and with D3 chose the arrangement, and but for magnetic metals and some other magnets set the film's thinning and inner displacements and each slab's far face, which DFT holds as they are. r²SCAN+rVV10 in our DFT code (PAW, 480 eV, dipole correction) relaxed up to 6 Å on each side of the interface, and the same atoms of each slab alone, for up to three pairs of endings. The values are those of the pair with the highest work of separation less the cost of its two cuts, which is the potential's less what the bare slabs gain in DFT. Band edges are those of the unstrained bulk crystals in HSE06, plus any spin–orbit shift, lined up by the atoms' potentials in each slab's middle, and followed to the interface along any field there. The spin–orbit shifts of BiOBr are HSE06's own, on that build. They're how far the whole zone's edges move, against the mean potential, when the coupling is turned on. The spin–orbit shifts of ZnIn₂Se₄ are from r²SCAN in VASP.", "check_against_measurements": {"summary": "The valence offsets were compared with published measurements on 103 pairs, whatever face was measured, and the conduction offsets on 40, many of them derived from measured gaps. They were 0.91 and 0.93 eV off (root mean square). Half of the valence offsets were within 0.38 eV, but 19 missed by over 1 eV, and the worst by 3.9 eV. Sorted afterwards, those with a face that is said to be made neutral by a partly filled plane, or with a warning of a field, did no better than predicting no change, and those with a gap of over 6 eV were about 1.2 eV off. The work and the dipole are unchecked. About a fifth of the library was added after this comparison: most of its magnets, ordered alloys and semimetals, every crystal of over 24 atoms, and those with Pr, Nd or a noble gas.", "properties": {"valence offset": {"bar": "missed, with a mean error in a change of 0.92 eV, against a bar of 0.35 and 1.76 for predicting no change", "least_change_taken_as_resolved": "0.95 eV"}, "conduction offset": {"bar": "missed, with a mean error in a change of 0.70 eV, against a bar of 0.35 and 1.42 for predicting no change", "least_change_taken_as_resolved": "0.95 eV"}}}, "known_limit": "Our DFT code often warns that a k-mesh, which is shifted off Γ, lacks the crystal's symmetry. For 107 bulk crystals with that warning, the HSE06 gaps were within 0.1 eV of VASP's. Its effect on the slabs is untested.", "warnings": ["Nothing tests how far the two crystals would react in time, or whether this interface could be grown. Other faces, endings or oxygen contents can give very different values."], "caution": "Some of these results are doubtful; see the notes after them.", "substrate": {"formula": "ZnIn2Se4", "space_group": "I-4", "lattice_lengths_A": [5.704, 5.704, 11.548], "face": "(100)", "cells_in_the_ending": 1, "outer_planes_before_relaxing": "Se₂, ZnIn₂ at 1.6 Å, Se₃ at 3.0 Å (the cut goes through a plane of Se₃, and leaves it partly filled, with Se₂)", "on_the_relaxed_bare_face": "each element's outermost atom lies at a depth of 0.0 Å for Se, 1.3 Å for In and 2.0 Å for Zn", "hse06_gap_eV": 1.82, "r2scan_rvv10_gap_without_spin_orbit_coupling_eV": 1.47, "spin_orbit_coupling_included": true, "bare_ionisation_energy_eV": 6.76, "bare_electron_affinity_eV": 4.95}, "film": {"formula": "BiOBr", "space_group": "P4/nmm", "lattice_lengths_A": [3.926, 3.926, 8.146], "face": "(001)", "cells_in_the_ending": 1, "outer_planes_before_relaxing": "Br, Bi at 1.5 Å, O₂ at 2.8 Å", "on_the_relaxed_bare_face": "each element's outermost atom lies at a depth of 0.0 Å for Br, 1.5 Å for Bi and 2.7 Å for O", "note": "The lattice lengths are the unstrained crystal's, and the bare levels the strained film's.", "hse06_gap_eV": 2.68, "r2scan_rvv10_gap_without_spin_orbit_coupling_eV": 2.52, "spin_orbit_coupling_included": true, "bare_ionisation_energy_eV": 7.88, "bare_electron_affinity_eV": 5.2}, "fit": "4 cells of BiOBr(001) on 1 of ZnIn₂Se₄(100), with [110] along [010], in 65.9 Å² and 128 atoms; the film is strained by +4.0% and +2.8% in the plane and −4.5% along its normal", "values": {"valence_offset_eV": -0.79, "conduction_offset_eV": 0.07, "work_of_separation_J_per_m2": 0.19, "shortest_distance_across_A": 3.57, "interface_dipole_eV": 0.33, "alignment": "between types I and II, as the two conduction edges are nearly level"}, "standard_errors": {}, "definitions": {"valence_offset_eV": "The film's valence edge less the substrate's.", "conduction_offset_eV": "The film's conduction edge less the substrate's.", "work_of_separation_J_per_m2": "The energy to part the interface into two relaxed slabs, with the film still strained.", "shortest_distance_across_A": "The shortest distance between an atom of the substrate and one of the film.", "interface_dipole_eV": "How far joining raises the film's levels against the substrate's, from where a common vacuum level puts them."}, "search": ["the learned potential PET-MAD, with D3's dispersion, relaxed 32 placings, and has a work of separation of 0.18 J/m² for this one", "ZnIn₂Se₄ ends, before relaxing and in one cell of its face, in Se₂, ZnIn₂ at 1.6 Å, Se₃ at 3.0 Å (the cut goes through a plane of Se₃, and leaves it partly filled, with Se₂)", "BiOBr ends, before relaxing and in one cell of its face, in Br, Bi at 1.5 Å, O₂ at 2.8 Å"], "other_endings": [], "bonding": "shortest distance across 3.57 Å (Br–Se, the film's atom first); contacts within 1.17 times their covalent radii and 0.7 Å of both atoms' shortest: none", "structure": {"cell_A": [[5.704, 0.0, 0.0], [0.0, 11.548, 0.0], [0.0, 0.0, 60.48]], "symbols": "Se Se Zn In In Se Se Se Se Zn In In Se Se Se Se Zn In In Se Se Se Se Zn In In Se Se Se Se Zn In In Se Se Se Se Zn In In Se Se Se Se Zn In In Se Se Se Se Zn In In Se Se Br Bi O O Bi Br Br Bi O O Bi Br Br Bi O O Bi Br Br Bi O O Bi Br Br Bi O O Bi Br Br Bi O O Bi Br Br Bi O O Bi Br Br Bi O O Bi Br Br Bi O O Bi Br Br Bi O O Bi Br Br Bi O O Bi Br Br Bi O O Bi Br", "substrate_atoms": 56, "positions_from_the_learned_potential_A": [[4.33, 10.2, 6.96], [1.54, 7.04, 7.01], [2.51, 6.18, 8.92], [3.22, 11.06, 9.01], [0.02, 8.53, 8.33], [1.35, 4.26, 9.88], [4.47, 1.53, 10.01], [4.18, 7.36, 10.16], [1.33, 9.95, 10.26], [0.01, 0.02, 11.54], [5.69, 5.77, 11.53], [2.84, 2.9, 11.53], [4.2, 10.03, 12.76], [1.62, 7.29, 12.88], [1.23, 1.52, 13.03], [4.35, 4.26, 13.15], [2.85, 5.77, 14.38], [2.85, 0.0, 14.38], [5.7, 8.66, 14.38], [1.35, 4.26, 15.61], [4.48, 1.52, 15.73], [4.08, 7.29, 15.88], [1.5, 10.03, 16.0], [5.7, 0.0, 17.23], [5.7, 5.77, 17.23], [2.85, 2.89, 17.23], [4.2, 10.03, 18.46], [1.62, 7.29, 18.58], [1.23, 1.52, 18.73], [4.35, 4.26, 18.86], [2.85, 5.77, 20.08], [2.85, 0.0, 20.08], [5.7, 8.66, 20.08], [1.35, 4.26, 21.31], [4.48, 1.52, 21.43], [4.08, 7.29, 21.59], [1.5, 10.03, 21.71], [5.7, 0.0, 22.94], [5.7, 5.77, 22.94], [2.85, 2.89, 22.94], [4.2, 10.03, 24.16], [1.62, 7.29, 24.29], [1.23, 1.5, 24.43], [4.35, 4.28, 24.56], [2.85, 5.82, 25.79], [2.85, 11.53, 25.79], [0.01, 8.67, 25.79], [1.53, 4.18, 27.03], [4.37, 1.56, 27.14], [4.11, 7.31, 27.33], [1.49, 10.02, 27.44], [0.3, 0.36, 28.39], [5.38, 5.3, 28.32], [2.83, 2.75, 28.96], [1.27, 1.3, 30.26], [4.18, 4.45, 30.31], [1.42, 1.43, 53.52], [1.41, 10.11, 52.0], [5.69, 0.0, 50.81], [2.84, 0.0, 50.81], [1.4, 1.44, 49.62], [1.42, 10.1, 48.14], [1.42, 1.43, 45.71], [1.42, 10.1, 44.23], [5.7, 11.54, 43.04], [2.84, 11.54, 43.04], [1.42, 1.44, 41.85], [1.42, 10.1, 40.36], [1.42, 1.43, 37.93], [1.4, 10.12, 36.48], [5.7, 11.54, 35.27], [2.82, 11.54, 35.27], [1.43, 1.44, 34.06], [1.41, 9.99, 32.55], [1.42, 7.2, 53.52], [1.41, 4.34, 52.0], [5.69, 5.78, 50.81], [2.84, 5.77, 50.81], [1.4, 7.22, 49.62], [1.42, 4.32, 48.14], [1.42, 7.21, 45.71], [1.42, 4.33, 44.23], [5.7, 5.77, 43.04], [2.84, 5.77, 43.04], [1.42, 7.21, 41.85], [1.42, 4.32, 40.36], [1.42, 7.21, 37.93], [1.4, 4.33, 36.45], [5.68, 5.77, 35.27], [2.86, 5.76, 35.28], [1.4, 7.26, 34.1], [1.43, 4.36, 32.59], [4.27, 4.32, 53.52], [4.26, 1.45, 52.0], [2.84, 2.89, 50.81], [5.69, 2.89, 50.81], [4.26, 4.33, 49.62], [4.27, 1.44, 48.14], [4.27, 4.32, 45.71], [4.27, 1.44, 44.23], [2.84, 2.88, 43.04], [5.7, 2.88, 43.04], [4.27, 4.32, 41.85], [4.27, 1.44, 40.36], [4.27, 4.32, 37.93], [4.27, 1.45, 36.45], [2.84, 2.88, 35.25], [5.69, 2.88, 35.25], [4.26, 4.35, 34.08], [4.22, 1.38, 32.59], [4.27, 10.09, 53.52], [4.26, 7.22, 52.0], [2.84, 8.66, 50.81], [5.69, 8.66, 50.81], [4.26, 10.11, 49.62], [4.27, 7.21, 48.14], [4.27, 10.09, 45.71], [4.27, 7.21, 44.23], [2.84, 8.65, 43.04], [5.7, 8.65, 43.04], [4.27, 10.1, 41.85], [4.27, 7.21, 40.36], [4.27, 10.09, 37.93], [4.25, 7.2, 36.48], [2.84, 8.66, 35.29], [5.69, 8.66, 35.29], [4.26, 10.09, 34.1], [4.3, 7.28, 32.55]], "relaxed_positions_A": [[4.33, 10.2, 6.96], [1.54, 7.04, 7.01], [2.51, 6.18, 8.92], [3.22, 11.06, 9.01], [0.02, 8.53, 8.33], [1.35, 4.26, 9.88], [4.47, 1.53, 10.01], [4.18, 7.36, 10.16], [1.33, 9.95, 10.26], [0.01, 0.02, 11.54], [5.69, 5.77, 11.53], [2.84, 2.9, 11.53], [4.2, 10.03, 12.76], [1.62, 7.29, 12.88], [1.23, 1.52, 13.03], [4.35, 4.26, 13.15], [2.85, 5.77, 14.38], [2.85, 0.0, 14.38], [5.7, 8.66, 14.38], [1.35, 4.26, 15.61], [4.48, 1.52, 15.73], [4.08, 7.29, 15.88], [1.5, 10.03, 16.0], [5.7, 0.0, 17.23], [5.7, 5.77, 17.23], [2.85, 2.89, 17.23], [4.2, 10.03, 18.46], [1.62, 7.29, 18.58], [1.23, 1.52, 18.73], [4.35, 4.26, 18.86], [2.85, 5.77, 20.08], [2.85, 0.0, 20.08], [5.7, 8.66, 20.08], [1.35, 4.26, 21.31], [4.48, 1.52, 21.43], [4.08, 7.29, 21.59], [1.5, 10.03, 21.71], [5.7, 0.0, 22.94], [5.7, 5.77, 22.94], [2.85, 2.89, 22.94], [4.2, 10.03, 24.16], [1.62, 7.29, 24.29], [1.23, 1.5, 24.43], [4.35, 4.27, 24.56], [2.85, 5.82, 25.79], [2.85, 11.53, 25.79], [0.01, 8.67, 25.79], [1.53, 4.16, 27.02], [4.37, 1.59, 27.12], [4.11, 7.3, 27.33], [1.49, 10.02, 27.44], [0.3, 0.38, 28.36], [5.4, 5.29, 28.31], [2.84, 2.75, 28.97], [1.27, 1.3, 30.25], [4.13, 4.5, 30.28], [1.41, 1.43, 53.53], [1.4, 10.11, 52.01], [5.68, -0.0, 50.82], [2.83, -0.0, 50.82], [1.39, 1.44, 49.63], [1.41, 10.1, 48.15], [1.41, 1.43, 45.72], [1.41, 10.1, 44.25], [5.69, 11.54, 43.05], [2.83, 11.54, 43.05], [1.41, 1.43, 41.86], [1.41, 10.1, 40.37], [1.41, 1.43, 37.95], [1.41, 10.12, 36.49], [5.69, 11.53, 35.28], [2.82, 11.54, 35.28], [1.43, 1.43, 34.07], [1.4, 10.01, 32.57], [1.41, 7.2, 53.53], [1.4, 4.34, 52.01], [5.68, 5.77, 50.82], [2.83, 5.77, 50.82], [1.39, 7.22, 49.63], [1.41, 4.32, 48.15], [1.41, 7.2, 45.72], [1.41, 4.32, 44.25], [5.69, 5.76, 43.05], [2.83, 5.76, 43.05], [1.41, 7.21, 41.86], [1.41, 4.32, 40.37], [1.41, 7.2, 37.95], [1.41, 4.33, 36.45], [5.68, 5.77, 35.28], [2.85, 5.77, 35.28], [1.4, 7.25, 34.11], [1.43, 4.35, 32.61], [4.26, 4.31, 53.53], [4.26, 1.45, 52.01], [2.83, 2.89, 50.82], [5.68, 2.89, 50.82], [4.25, 4.33, 49.63], [4.26, 1.44, 48.15], [4.26, 4.32, 45.72], [4.27, 1.44, 44.25], [2.84, 2.88, 43.05], [5.69, 2.88, 43.05], [4.26, 4.32, 41.86], [4.26, 1.44, 40.37], [4.26, 4.32, 37.95], [4.27, 1.45, 36.45], [2.83, 2.88, 35.26], [5.69, 2.88, 35.27], [4.26, 4.34, 34.09], [4.22, 1.39, 32.61], [4.26, 10.09, 53.53], [4.26, 7.22, 52.01], [2.83, 8.66, 50.82], [5.68, 8.66, 50.82], [4.25, 10.1, 49.63], [4.26, 7.21, 48.15], [4.26, 10.09, 45.72], [4.27, 7.21, 44.25], [2.84, 8.65, 43.05], [5.69, 8.65, 43.05], [4.26, 10.1, 41.86], [4.26, 7.21, 40.37], [4.26, 10.09, 37.95], [4.25, 7.2, 36.49], [2.84, 8.65, 35.3], [5.69, 8.65, 35.3], [4.26, 10.08, 34.11], [4.29, 7.28, 32.57]], "largest_force_eV_per_A": 0.023}, "notes_on_the_results": {"warnings": ["ZnIn₂Se₄'s bare levels, and so the dipole, are those of its partly filled plane, and may be far from a real surface's. So may the line-up, where the crystals hardly bond.", "The comparison with measurements had no search of the whole zone, and took every spin–orbit shift from r²SCAN, so it doesn't test how the edges of BiOBr are found here."]}, "run_times": ["structure search with the learned potential PET-MAD and D3 (128 atoms): 210 s on 16 vCPUs (AMD EPYC).", "r²SCAN+rVV10 potentials and edges of a bulk crystal in our DFT code, 2 runs (6 to 7 atoms): 6 s each on 16 vCPUs (AMD EPYC).", "HSE06 band edges of a bulk crystal in our DFT code, 2 runs (6 to 7 atoms): 8 to 12 s each on 16 vCPUs (AMD EPYC).", "r²SCAN+rVV10 relaxation of a slab in our DFT code, 3 runs (56 to 128 atoms): 39 to 399 s each on 16 vCPUs (AMD EPYC, Intel Xeon).", "r²SCAN+rVV10 single point of a slab in our DFT code, 3 runs (56 to 128 atoms): 34 to 245 s each on 16 vCPUs (AMD EPYC, Intel Xeon).", "HSE06 band edges of ZnIn₂Se₄, at listed points and over the zone, in our DFT code (7 atoms): 19 s on 16 vCPUs (AMD EPYC).", "HSE06 band edges of BiOBr, at listed points and over the zone, in our DFT code (6 atoms): 13 s on 16 vCPUs (AMD EPYC).", "HSE06 band edges of BiOBr over the zone, without and with spin–orbit coupling, each started from r²SCAN, in our DFT code (6 atoms): 175 s on 16 vCPUs (Intel Xeon)."]}